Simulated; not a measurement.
{"series": "Adsorption of compounds of C on a free monolayer of h-BN", "what_changes": "the ligands", "about": "These values are gathered from the members' own records, and the series may have further members that aren't given here. A pair of members is compared in the methods that have both. The methods disagree on it if two put it in opposite orders, each by more than any stated margin, and it's otherwise too close to tell if one is within that margin. Signs are counted likewise. A percentage is null where the mean size is within the margin. Agreement between methods doesn't show that they're right.", "quantities": [{"quantity": "adsorption energy, in eV", "methods_and_checks": ["Plane-wave PAW DFT, with one adsorbate in a periodic slab's cell. A learned potential proposed the poses, r²SCAN+rVV10 relaxed the best, and the other functionals took its lowest structure, which they relaxed again on metals and left as it was elsewhere, so another form may be lower in them. Each value is for the lowest structure found in which the adsorbate stays whole, counted from the clean slab and the free adsorbate, and is negative for binding. A member that reacted in every start, or in effect in its lowest structure, is missing. Reactions weren't searched for and no barrier was calculated, so a member with no remark on a lower product may be only metastable too. Members can also differ in their cell, as each one's coverage shows, and unlike surfaces in their slab's thickness and in how fully they're ended."], "members": [{"member": "CH4", "note": "0.7 per nm²; no bond to the surface; its class is unchecked against measurements", "r²SCAN+rVV10": -0.13, "rev-vdW-DF2": -0.12, "RPBE-D3": -0.13, "HSE06-D3": -0.13, "ωB97M-V": -0.15}, {"member": "CHF3", "note": "0.7 per nm²; no bond to the surface; its class is unchecked against measurements", "r²SCAN+rVV10": -0.21, "rev-vdW-DF2": -0.17, "RPBE-D3": -0.15, "HSE06-D3": -0.16, "ωB97M-V": -0.22}, {"member": "CF4", "note": "0.7 per nm²; no bond to the surface; its class is unchecked against measurements", "r²SCAN+rVV10": -0.21, "rev-vdW-DF2": -0.16, "RPBE-D3": -0.11, "HSE06-D3": -0.13, "ωB97M-V": -0.21}], "agreement": {"margin": 0.05, "all methods": {"on_each_member's_sign": {"agree": 3, "disagree": 0}, "on_each_pair's_order": {"agree": 0, "disagree": 0, "too_close_to_tell": 3}}, "rev-vdW-DF2 against r²SCAN+rVV10": {"on_each_member's_sign": {"agree": 3, "disagree": 0}, "on_each_pair's_order": {"agree": 0, "disagree": 0, "too_close_to_tell": 3}, "mean_difference": 0.0333, "mean_absolute_difference_as_percent_of_the_mean_size": 18.2, "mean_absolute_difference_in_changes_between_members_as_percent_of_their_mean_size": 50.0}, "RPBE-D3 against r²SCAN+rVV10": {"on_each_member's_sign": {"agree": 3, "disagree": 0}, "on_each_pair's_order": {"agree": 0, "disagree": 0, "too_close_to_tell": 3}, "mean_difference": 0.0533, "mean_absolute_difference_as_percent_of_the_mean_size": 29.1, "mean_absolute_difference_in_changes_between_members_as_percent_of_their_mean_size": 125.0}, "HSE06-D3 against r²SCAN+rVV10": {"on_each_member's_sign": {"agree": 3, "disagree": 0}, "on_each_pair's_order": {"agree": 0, "disagree": 0, "too_close_to_tell": 3}, "mean_difference": 0.0433, "mean_absolute_difference_as_percent_of_the_mean_size": 23.6, "mean_absolute_difference_in_changes_between_members_as_percent_of_their_mean_size": 100.0}, "ωB97M-V against r²SCAN+rVV10": {"on_each_member's_sign": {"agree": 3, "disagree": 0}, "on_each_pair's_order": {"agree": 2, "disagree": 0, "too_close_to_tell": 1}, "mean_difference": -0.01, "mean_absolute_difference_as_percent_of_the_mean_size": 5.5, "mean_absolute_difference_in_changes_between_members_as_percent_of_their_mean_size": 25.0}}}]}